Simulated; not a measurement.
{"material": "R-3 SbI₃(01-12) on P4mm PbTiO₃(100)", "family": "junctions of semiconductors and insulators", "design": {"substrate": "PbTiO3", "film": "SbI3", "fit": 1}, "method": "One abrupt interface between two stoichiometric slabs in vacuum, at 0 K, with the film strained to the substrate. Indices are on the axes of each space group's standard setting. Each crystal was relaxed beforehand in r²SCAN+rVV10 in VASP. The learned potential PET-MAD ranked its faces and endings, and with D3 chose the arrangement, and but for magnetic metals and some other magnets set the film's thinning and inner displacements and each slab's far face, which DFT holds as they are. r²SCAN+rVV10 in our DFT code (PAW, 480 eV, dipole correction) relaxed up to 6 Å on each side of the interface, and the same atoms of each slab alone, for up to three pairs of endings. The values are those of the pair with the highest work of separation less the cost of its two cuts, which is the potential's less what the bare slabs gain in DFT. Band edges are those of the unstrained bulk crystals in HSE06, plus any spin–orbit shift from r²SCAN in VASP, lined up by the atoms' potentials in each slab's middle, and followed to the interface along any field there.", "check_against_measurements": {"summary": "The valence offsets were compared with published measurements on 103 pairs, whatever face was measured, and the conduction offsets on 40, many of them derived from measured gaps. They were 0.91 and 0.93 eV off (root mean square). Half of the valence offsets were within 0.38 eV, but 19 missed by over 1 eV, and the worst by 3.9 eV. Sorted afterwards, those with a face that is said to be made neutral by a partly filled plane, or with a warning of a field, did no better than predicting no change, and those with a gap of over 6 eV were about 1.2 eV off. The work and the dipole are unchecked. About a fifth of the library was added after this comparison: most of its magnets, ordered alloys and semimetals, every crystal of over 24 atoms, and those with Pr, Nd or a noble gas.", "properties": {"valence offset": {"bar": "missed, with a mean error in a change of 0.92 eV, against a bar of 0.35 and 1.76 for predicting no change", "least_change_taken_as_resolved": "0.95 eV"}, "conduction offset": {"bar": "missed, with a mean error in a change of 0.70 eV, against a bar of 0.35 and 1.42 for predicting no change", "least_change_taken_as_resolved": "0.95 eV"}}}, "known_limit": "Our DFT code often warns that a k-mesh, which is shifted off Γ, lacks the crystal's symmetry. For 107 bulk crystals with that warning, the HSE06 gaps were within 0.1 eV of VASP's. Its effect on the slabs is untested.", "warnings": ["Nothing tests how far the two crystals would react in time, or whether this interface could be grown. Other faces, endings or oxygen contents can give very different values."], "substrate": {"formula": "PbTiO3", "space_group": "P4mm", "lattice_lengths_A": [3.895, 3.895, 4.133], "face": "(100)", "cells_in_the_ending": 1, "outer_planes_before_relaxing": "TiO₂, PbO at 1.9 Å", "on_the_relaxed_bare_face": "each element's outermost atom lies at a depth of 0.0 Å for O, 0.2 Å for Ti and 1.7 Å for Pb", "hse06_gap_eV": 2.86, "r2scan_rvv10_gap_without_spin_orbit_coupling_eV": 2.0, "spin_orbit_coupling_included": true, "bare_ionisation_energy_eV": 6.21, "bare_electron_affinity_eV": 3.35}, "film": {"formula": "SbI3", "space_group": "R-3", "lattice_lengths_A": [7.431, 7.431, 20.74], "face": "(01-12)", "cells_in_the_ending": 1, "outer_planes_before_relaxing": "I₂, Sb at 0.9 Å, I₂ at 1.8 Å, Sb at 2.7 Å", "on_the_relaxed_bare_face": "each element's outermost atom lies at a depth of 0.0 Å for I and 1.0 Å for Sb", "note": "The lattice lengths are the unstrained crystal's, and the bare levels the strained film's.", "hse06_gap_eV": 2.19, "r2scan_rvv10_gap_without_spin_orbit_coupling_eV": 2.27, "spin_orbit_coupling_included": true, "bare_ionisation_energy_eV": 6.18, "bare_electron_affinity_eV": 3.99}, "fit": "1 cell of SbI₃(01-12) on 4 of PbTiO₃(100), with [2-1-10] along [010], in 64.4 Å² and 132 atoms; the film is strained by +4.8% and +1.6% in the plane and −1.4% along its normal", "values": {"valence_offset_eV": -0.13, "conduction_offset_eV": -0.8, "work_of_separation_J_per_m2": 0.3, "shortest_distance_across_A": 2.89, "interface_dipole_eV": -0.16, "alignment": "between types I and II, as the two valence edges are nearly level"}, "standard_errors": {}, "definitions": {"valence_offset_eV": "The film's valence edge less the substrate's.", "conduction_offset_eV": "The film's conduction edge less the substrate's.", "work_of_separation_J_per_m2": "The energy to part the interface into two relaxed slabs, with the film still strained.", "shortest_distance_across_A": "The shortest distance between an atom of the substrate and one of the film.", "interface_dipole_eV": "How far joining raises the film's levels against the substrate's, from where a common vacuum level puts them."}, "search": ["the learned potential PET-MAD, with D3's dispersion, relaxed 32 placings of 2 pairs of endings, and has a work of separation of 0.33 J/m² for this one", "PbTiO₃ ends, before relaxing and in one cell of its face, in TiO₂, PbO at 1.9 Å", "SbI₃ ends, before relaxing and in one cell of its face, in I₂, Sb at 0.9 Å, I₂ at 1.8 Å, Sb at 2.7 Å"], "other_endings": ["in the same DFT with PbTiO₃ ending in PbO, TiO₂ at 1.9 Å, which ranks 0.09 J/m² behind: valence offset −0.72 eV, conduction offset −1.39 eV, dipole +0.28 eV and work of separation 0.22 J/m², with a bare ionisation energy of 5.18 eV for PbTiO₃ and I–O nearest across (its joined cell's furthest atom, of I, moved 0.38 Å)"], "bonding": "shortest distance across 2.89 Å (I–Ti, the film's atom first); contacts within 1.17 times their covalent radii and 0.7 Å of both atoms' shortest: I–Ti 3.1 per nm² at 2.89–2.97 Å", "structure": {"cell_A": [[7.791, 0.0, 0.0], [0.0, 8.266, 0.0], [0.0, 0.0, 53.76]], "symbols": "Pb O Ti O O Pb O Ti O O Pb O Ti O O Pb O Ti O O Pb O Ti O O Pb O Ti O O Pb O Ti O O Pb O Ti O O Pb O Ti O O Pb O Ti O O Pb O Ti O O Pb O Ti O O Pb O Ti O O Pb O Ti O O Pb O Ti O O Pb O Ti O O Pb O Ti O O Pb O Ti O O Pb O Ti O O Pb O Ti O O I I Sb I I Sb I I I I Sb I I Sb I I I I Sb I I Sb I I I I Sb I I Sb I I", "substrate_atoms": 100, "positions_from_the_learned_potential_A": [[0.01, 8.09, 7.17], [1.95, 2.58, 7.16], [1.95, 2.21, 9.01], [1.94, 0.44, 9.02], [7.79, 2.58, 9.04], [0.01, 8.25, 11.04], [1.94, 2.56, 11.01], [1.95, 2.23, 12.95], [1.95, 0.44, 12.95], [0.0, 2.54, 12.95], [0.0, 0.02, 14.9], [1.95, 2.54, 14.9], [1.95, 2.23, 16.84], [1.95, 0.44, 16.84], [0.0, 2.54, 16.84], [0.0, 0.02, 18.79], [1.95, 2.54, 18.79], [1.95, 2.22, 20.71], [1.94, 0.46, 20.72], [0.01, 2.56, 20.73], [0.0, 0.07, 22.9], [1.96, 2.55, 22.67], [1.97, 2.27, 24.49], [1.95, 0.49, 24.57], [0.02, 2.52, 24.62], [0.01, 3.96, 7.17], [1.95, 6.71, 7.16], [1.95, 6.35, 9.01], [1.94, 4.57, 9.02], [7.79, 6.71, 9.04], [0.01, 4.12, 11.04], [1.94, 6.69, 11.01], [1.95, 6.36, 12.95], [1.95, 4.58, 12.95], [0.0, 6.68, 12.95], [0.0, 4.15, 14.9], [1.95, 6.68, 14.9], [1.95, 6.36, 16.84], [1.95, 4.58, 16.84], [0.0, 6.68, 16.84], [0.0, 4.15, 18.79], [1.95, 6.68, 18.79], [1.94, 6.36, 20.73], [1.95, 4.59, 20.71], [7.79, 6.68, 20.7], [7.78, 4.18, 22.76], [1.9, 6.58, 22.7], [1.95, 6.33, 24.54], [1.93, 4.58, 24.7], [7.78, 6.63, 24.7], [3.9, 8.09, 7.17], [5.84, 2.58, 7.16], [5.85, 2.21, 9.01], [5.84, 0.44, 9.02], [3.89, 2.58, 9.04], [3.9, 8.25, 11.04], [5.84, 2.56, 11.01], [5.84, 2.23, 12.95], [5.84, 0.44, 12.95], [3.9, 2.54, 12.95], [3.9, 0.02, 14.9], [5.84, 2.54, 14.9], [5.84, 2.23, 16.84], [5.84, 0.44, 16.84], [3.9, 2.54, 16.84], [3.9, 0.02, 18.79], [5.84, 2.54, 18.79], [5.84, 2.22, 20.72], [5.84, 0.46, 20.73], [3.9, 2.55, 20.72], [3.9, 0.06, 22.88], [5.85, 2.56, 22.67], [5.84, 2.24, 24.54], [5.84, 0.48, 24.5], [3.9, 2.51, 24.63], [3.9, 3.96, 7.17], [5.84, 6.71, 7.16], [5.85, 6.35, 9.01], [5.84, 4.57, 9.02], [3.89, 6.71, 9.04], [3.9, 4.12, 11.04], [5.84, 6.69, 11.01], [5.84, 6.36, 12.95], [5.84, 4.58, 12.95], [3.9, 6.68, 12.95], [3.9, 4.15, 14.9], [5.84, 6.68, 14.9], [5.84, 6.36, 16.84], [5.84, 4.58, 16.84], [3.9, 6.68, 16.84], [3.9, 4.15, 18.79], [5.84, 6.68, 18.79], [5.85, 6.37, 20.72], [5.84, 4.6, 20.72], [3.89, 6.68, 20.73], [3.92, 4.19, 22.76], [5.87, 6.63, 22.68], [5.85, 6.31, 24.53], [5.86, 4.56, 24.59], [3.87, 6.62, 24.59], [2.31, 6.51, 46.6], [0.88, 2.41, 46.45], [7.67, 0.01, 45.56], [6.03, 5.29, 44.87], [5.02, 1.19, 44.78], [3.77, 6.73, 44.0], [2.42, 4.2, 43.05], [0.92, 0.1, 42.99], [6.2, 3.02, 41.22], [4.86, 7.17, 41.15], [3.66, 4.54, 40.29], [2.25, 1.91, 39.47], [1.17, 6.0, 39.39], [7.55, 3.37, 38.56], [6.34, 0.75, 37.69], [5.02, 4.89, 37.63], [2.3, 7.83, 35.83], [0.96, 3.72, 35.76], [7.55, 1.09, 34.9], [6.14, 6.73, 34.08], [5.07, 2.55, 34.0], [3.65, 8.18, 33.17], [2.45, 5.57, 32.3], [1.12, 1.44, 32.24], [6.86, 4.7, 30.41], [4.81, 0.24, 30.44], [3.73, 5.9, 29.56], [2.41, 3.13, 28.42], [1.73, 7.25, 27.98], [7.72, 4.54, 27.71], [6.06, 2.26, 27.49], [5.65, 6.79, 27.36]], "relaxed_positions_A": [[0.01, 8.09, 7.17], [1.95, 2.58, 7.16], [1.95, 2.21, 9.01], [1.94, 0.44, 9.02], [7.79, 2.58, 9.04], [0.01, 8.25, 11.04], [1.94, 2.56, 11.01], [1.95, 2.23, 12.95], [1.95, 0.44, 12.95], [0.0, 2.54, 12.95], [0.0, 0.02, 14.9], [1.95, 2.54, 14.9], [1.95, 2.23, 16.84], [1.95, 0.44, 16.84], [0.0, 2.54, 16.84], [0.0, 0.02, 18.79], [1.95, 2.54, 18.79], [1.94, 2.23, 20.7], [1.94, 0.46, 20.74], [0.0, 2.55, 20.74], [-0.02, 0.08, 22.84], [1.95, 2.55, 22.7], [1.94, 2.25, 24.51], [1.95, 0.48, 24.58], [0.04, 2.55, 24.68], [0.01, 3.96, 7.17], [1.95, 6.71, 7.16], [1.95, 6.35, 9.01], [1.94, 4.57, 9.02], [7.79, 6.71, 9.04], [0.01, 4.12, 11.04], [1.94, 6.69, 11.01], [1.95, 6.36, 12.95], [1.95, 4.58, 12.95], [0.0, 6.68, 12.95], [0.0, 4.15, 14.9], [1.95, 6.68, 14.9], [1.95, 6.36, 16.84], [1.95, 4.58, 16.84], [0.0, 6.68, 16.84], [0.0, 4.15, 18.79], [1.95, 6.68, 18.79], [1.94, 6.36, 20.71], [1.95, 4.59, 20.72], [7.79, 6.67, 20.71], [7.79, 4.2, 22.8], [1.88, 6.61, 22.7], [1.94, 6.38, 24.52], [1.92, 4.62, 24.7], [7.77, 6.66, 24.73], [3.9, 8.09, 7.17], [5.84, 2.58, 7.16], [5.85, 2.21, 9.01], [5.84, 0.44, 9.02], [3.89, 2.58, 9.04], [3.9, 8.25, 11.04], [5.84, 2.56, 11.01], [5.84, 2.23, 12.95], [5.84, 0.44, 12.95], [3.9, 2.54, 12.95], [3.9, 0.02, 14.9], [5.84, 2.54, 14.9], [5.84, 2.23, 16.84], [5.84, 0.44, 16.84], [3.9, 2.54, 16.84], [3.9, 0.02, 18.79], [5.84, 2.54, 18.79], [5.84, 2.23, 20.71], [5.84, 0.47, 20.75], [3.9, 2.55, 20.75], [3.89, 0.07, 22.82], [5.86, 2.58, 22.69], [5.81, 2.25, 24.53], [5.83, 0.48, 24.5], [3.91, 2.52, 24.64], [3.9, 3.96, 7.17], [5.84, 6.71, 7.16], [5.85, 6.35, 9.01], [5.84, 4.57, 9.02], [3.89, 6.71, 9.04], [3.9, 4.12, 11.04], [5.84, 6.69, 11.01], [5.84, 6.36, 12.95], [5.84, 4.58, 12.95], [3.9, 6.68, 12.95], [3.9, 4.15, 14.9], [5.84, 6.68, 14.9], [5.84, 6.36, 16.84], [5.84, 4.58, 16.84], [3.9, 6.68, 16.84], [3.9, 4.15, 18.79], [5.84, 6.68, 18.79], [5.85, 6.36, 20.71], [5.84, 4.59, 20.72], [3.89, 6.67, 20.75], [3.9, 4.2, 22.78], [5.88, 6.63, 22.68], [5.83, 6.35, 24.5], [5.87, 4.59, 24.62], [3.87, 6.64, 24.57], [2.33, 6.44, 46.59], [0.91, 2.34, 46.44], [7.69, -0.06, 45.55], [6.05, 5.22, 44.86], [5.04, 1.12, 44.77], [3.8, 6.66, 43.99], [2.45, 4.14, 43.04], [0.95, 0.03, 42.98], [6.22, 2.95, 41.21], [4.88, 7.1, 41.14], [3.68, 4.47, 40.28], [2.27, 1.85, 39.46], [1.2, 5.93, 39.38], [7.58, 3.3, 38.55], [6.37, 0.69, 37.68], [5.04, 4.82, 37.62], [2.33, 7.77, 35.82], [0.99, 3.66, 35.75], [7.58, 1.03, 34.89], [6.17, 6.67, 34.07], [5.09, 2.48, 33.99], [3.68, 8.12, 33.16], [2.48, 5.51, 32.29], [1.15, 1.38, 32.23], [6.96, 4.76, 30.24], [4.83, 0.25, 30.46], [3.82, 5.92, 29.43], [2.44, 3.22, 28.25], [1.77, 7.3, 28.01], [7.72, 4.55, 27.47], [6.1, 2.27, 27.48], [5.67, 6.89, 27.33]], "largest_force_eV_per_A": 0.057}, "run_times": ["structure search with the learned potential PET-MAD and D3 (132 atoms): 384 s on 16 vCPUs (AMD EPYC).", "r²SCAN+rVV10 potentials and edges of a bulk crystal in our DFT code, 2 runs (5 to 8 atoms): 4 to 7 s each on 16 vCPUs (AMD EPYC).", "HSE06 band edges of a bulk crystal in our DFT code, 2 runs (5 to 8 atoms): 10 to 41 s each on 16 vCPUs (AMD EPYC, Intel Xeon).", "r²SCAN+rVV10 relaxation of a slab in our DFT code, 5 runs (32 to 132 atoms): 25 to 519 s each on 16 vCPUs (AMD EPYC).", "r²SCAN+rVV10 single point of a slab in our DFT code, 5 runs (32 to 132 atoms): 30 to 395 s each on 16 vCPUs (AMD EPYC)."]}